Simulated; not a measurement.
{"material": "Pmc2₁ AlGaN₂(010) [wurtzite (10-10)] on Fm-3m CaTe(100)", "family": "junctions of semiconductors and insulators", "design": {"substrate": "CaTe", "film": "AlGaN2", "fit": 1}, "method": "One abrupt interface between two stoichiometric slabs in vacuum, at 0 K, with the film strained to the substrate. Indices are on the axes of each space group's standard setting. Each crystal was relaxed beforehand in r²SCAN+rVV10 in VASP. The learned potential PET-MAD ranked its faces and endings, and with D3 chose the arrangement, and but for magnetic metals and some other magnets set the film's thinning and inner displacements and each slab's far face, which DFT holds as they are. r²SCAN+rVV10 in our DFT code (PAW, 480 eV, dipole correction) relaxed up to 6 Å on each side of the interface, and the same atoms of each slab alone, for up to three pairs of endings. The values are those of the pair with the highest work of separation less the cost of its two cuts, which is the potential's less what the bare slabs gain in DFT. Band edges are those of the unstrained bulk crystals in HSE06, plus any spin–orbit shift from r²SCAN in VASP, lined up by the atoms' potentials in each slab's middle, and followed to the interface along any field there.", "check_against_measurements": {"summary": "The valence offsets were compared with published measurements on 103 pairs, whatever face was measured, and the conduction offsets on 40, many of them derived from measured gaps. They were 0.91 and 0.93 eV off (root mean square). Half of the valence offsets were within 0.38 eV, but 19 missed by over 1 eV, and the worst by 3.9 eV. Sorted afterwards, those with a face that is said to be made neutral by a partly filled plane, or with a warning of a field, did no better than predicting no change, and those with a gap of over 6 eV were about 1.2 eV off. The work and the dipole are unchecked. About a fifth of the library was added after this comparison: most of its magnets, ordered alloys and semimetals, every crystal of over 24 atoms, and those with Pr, Nd or a noble gas.", "properties": {"valence offset": {"bar": "missed, with a mean error in a change of 0.92 eV, against a bar of 0.35 and 1.76 for predicting no change", "least_change_taken_as_resolved": "0.95 eV"}, "conduction offset": {"bar": "missed, with a mean error in a change of 0.70 eV, against a bar of 0.35 and 1.42 for predicting no change", "least_change_taken_as_resolved": "0.95 eV"}}}, "known_limit": "Our DFT code often warns that a k-mesh, which is shifted off Γ, lacks the crystal's symmetry. For 107 bulk crystals with that warning, the HSE06 gaps were within 0.1 eV of VASP's. Its effect on the slabs is untested.", "warnings": ["Under this face, AlGaN₂'s ordered cell has planes with unlike shares of Ga and Al, where a random alloy's are alike. So its bare levels and the values belong to this ordering and ending, and needn't be the alloy's.", "AlGaN₂ is a small ordered cell, which stands for a crystal whose mixed atoms are usually disordered. Its gap and band edges may differ from a random one's by a few tenths of an eV.", "Nothing tests how far the two crystals would react in time, or whether this interface could be grown. Other faces, endings or oxygen contents can give very different values."], "substrate": {"formula": "CaTe", "space_group": "Fm-3m", "lattice_lengths_A": [6.36, 6.36, 6.36], "face": "(100)", "cells_in_the_ending": 1, "outer_planes_before_relaxing": "CaTe, CaTe at 3.2 Å", "on_the_relaxed_bare_face": "each element's outermost atom lies at a depth of 0.0 Å for Te and 0.2 Å for Ca", "hse06_gap_eV": 2.02, "r2scan_rvv10_gap_without_spin_orbit_coupling_eV": 1.9, "spin_orbit_coupling_included": true, "bare_ionisation_energy_eV": 4.66, "bare_electron_affinity_eV": 2.63}, "film": {"formula": "AlGaN2", "space_group": "Pmc2_1", "lattice_lengths_A": [3.141, 5.435, 5.088], "face": "(010)", "cells_in_the_ending": 1, "outer_planes_before_relaxing": "GaN, AlN at 0.9 Å, AlN at 2.7 Å", "on_the_relaxed_bare_face": "each element's outermost atom lies at a depth of 0.0 Å for N, 0.2 Å for Ga and 0.7 Å for Al", "note": "The lattice lengths are the unstrained crystal's, and the bare levels the strained film's.", "hse06_gap_eV": 4.39, "r2scan_rvv10_gap_without_spin_orbit_coupling_eV": 3.55, "spin_orbit_coupling_included": true, "bare_ionisation_energy_eV": 6.89, "bare_electron_affinity_eV": 2.5}, "fit": "6 cells of AlGaN₂(010) on 5 of CaTe(100), with [100] along [001], in 101.1 Å² and 252 atoms; the film is strained by +4.2% and +1.2% in the plane and −1.3% along its normal", "values": {"valence_offset_eV": -1.82, "conduction_offset_eV": 0.54, "work_of_separation_J_per_m2": 0.7, "shortest_distance_across_A": 2.45, "interface_dipole_eV": 0.41, "alignment": "straddling (type I), with the lower conduction edge in CaTe and the higher valence edge in CaTe"}, "standard_errors": {}, "definitions": {"valence_offset_eV": "The film's valence edge less the substrate's.", "conduction_offset_eV": "The film's conduction edge less the substrate's.", "work_of_separation_J_per_m2": "The energy to part the interface into two relaxed slabs, with the film still strained.", "shortest_distance_across_A": "The shortest distance between an atom of the substrate and one of the film.", "interface_dipole_eV": "How far joining raises the film's levels against the substrate's, from where a common vacuum level puts them."}, "search": ["the learned potential PET-MAD, with D3's dispersion, relaxed 32 placings, and has a work of separation of 0.75 J/m² for this one", "CaTe ends, before relaxing and in one cell of its face, in CaTe, CaTe at 3.2 Å", "AlGaN₂ ends, before relaxing and in one cell of its face, in GaN, AlN at 0.9 Å, AlN at 2.7 Å", "AlGaN₂'s indices are on its ordered cell's axes, and its (010) is the (10-10) face of its parent wurtzite"], "other_endings": [], "bonding": "shortest distance across 2.45 Å (N–Ca, the film's atom first); contacts within 1.17 times their covalent radii and 0.7 Å of both atoms' shortest: N–Ca 3.0 per nm² at 2.45–2.69 Å, Ga–Te 3.0 per nm² at 2.75–2.91 Å, Ga–Ca 4.0 per nm² at 3.14–3.38 Å", "structure": {"cell_A": [[4.497, 4.497, 0.0], [-13.491, 8.994, 0.0], [0.0, 0.0, 51.2]], "symbols": "Ca Te Ca Te Ca Te Ca Te Ca Te Ca Te Ca Te Ca Te Ca Te Ca Te Ca Te Ca Te Ca Te Ca Te Ca Te Ca Te Ca Te Ca Te Ca Te Ca Te Ca Te Ca Te Ca Te Ca Te Ca Te Ca Te Ca Te Ca Te Ca Te Ca Te Ga N Al N N Al N Ga Ga N Al N N Al N Ga Ga N Al N N Al N Ga Ga N Al N N Al N Ga Ga N Al N N Al N Ga Ga N Al N N Al N Ga Ga N Al N N Al N Ga Ga N Al N N Al N Ga Ga N Al N N Al N Ga Ga N Al N N Al N Ga Ga N Al N N Al N Ga Ga N Al N N Al N Ga Ga N Al N N Al N Ga Ga N Al N N Al N Ga Ga N Al N N Al N Ga Ga N Al N N Al N Ga Ga N Al N N Al N Ga Ga N Al N N Al N Ga Ga N Al N N Al N Ga Ga N Al N N Al N Ga Ga N Al N N Al N Ga Ga N Al N N Al N Ga Ga N Al N N Al N Ga Ga N Al N N Al N Ga", "substrate_atoms": 60, "positions_from_the_learned_potential_A": [[-6.74, 11.24, 6.69], [-8.99, 8.99, 6.52], [-8.99, 9.0, 9.73], [-6.74, 11.24, 9.78], [-6.75, 11.24, 12.93], [-8.99, 8.99, 12.93], [-8.99, 8.99, 16.11], [-6.75, 11.24, 16.11], [-6.73, 11.23, 19.23], [-8.99, 8.99, 19.24], [-8.99, 8.99, 22.25], [-6.76, 11.26, 22.49], [-2.24, 6.74, 6.69], [-4.49, 4.5, 6.52], [-4.49, 4.5, 9.73], [-2.25, 6.75, 9.78], [-2.25, 6.75, 12.93], [-4.5, 4.5, 12.93], [-4.5, 4.5, 16.11], [-2.25, 6.75, 16.11], [-2.29, 6.78, 19.25], [-4.42, 4.42, 19.31], [-4.33, 4.33, 22.5], [-2.45, 6.94, 22.41], [-6.74, 6.74, 6.69], [-4.49, 8.99, 6.52], [-4.49, 9.0, 9.73], [-6.74, 6.75, 9.78], [-6.75, 6.75, 12.93], [-4.5, 8.99, 12.93], [-4.5, 8.99, 16.11], [-6.75, 6.75, 16.11], [-6.69, 6.68, 19.31], [-4.52, 9.01, 19.28], [-4.61, 9.11, 22.77], [-6.63, 6.63, 22.37], [-11.24, 11.24, 6.69], [-13.49, 8.99, 6.52], [-13.48, 9.0, 9.73], [-11.24, 11.24, 9.78], [2.25, 2.25, 12.93], [0.0, 0.0, 12.93], [0.0, 0.0, 16.11], [2.25, 2.25, 16.11], [2.18, 2.32, 19.28], [-8.95, 13.45, 19.27], [-8.91, 13.41, 22.65], [2.15, 2.35, 22.31], [-2.24, 2.25, 6.69], [0.0, 4.5, 6.52], [0.01, 4.5, 9.73], [-2.25, 2.25, 9.78], [-2.25, 2.25, 12.93], [0.0, 4.5, 12.93], [0.0, 4.5, 16.11], [-2.25, 2.25, 16.11], [-2.17, 2.17, 19.33], [-0.06, 4.56, 19.39], [-0.29, 4.78, 22.89], [-2.1, 2.11, 22.61], [-10.47, 10.47, 44.5], [-9.19, 9.19, 44.68], [-9.86, 7.62, 43.98], [-8.49, 6.24, 43.9], [-10.35, 8.1, 42.14], [-11.71, 9.46, 42.07], [-7.3, 7.3, 41.28], [-8.74, 8.73, 41.25], [-10.59, 10.59, 39.42], [-9.17, 9.17, 39.38], [-9.84, 7.59, 38.54], [-8.47, 6.22, 38.51], [-10.34, 8.09, 36.78], [-11.72, 9.47, 36.75], [-7.29, 7.3, 35.91], [-8.72, 8.72, 35.87], [-10.59, 10.59, 34.06], [-9.17, 9.17, 34.02], [-9.84, 7.59, 33.17], [-8.47, 6.22, 33.14], [-10.34, 8.09, 31.41], [-11.72, 9.47, 31.39], [-7.29, 7.3, 30.54], [-8.72, 8.72, 30.5], [-10.61, 10.61, 28.67], [-9.17, 9.17, 28.62], [-9.86, 7.56, 27.86], [-8.49, 6.2, 27.8], [-10.4, 8.07, 26.04], [-11.77, 9.46, 26.0], [-7.36, 7.36, 25.39], [-8.64, 8.64, 25.59], [-6.72, 6.72, 44.5], [-5.44, 5.44, 44.68], [-1.62, 8.37, 43.98], [-0.24, 6.99, 43.9], [-2.1, 8.85, 42.14], [-7.96, 5.71, 42.07], [-3.56, 3.55, 41.28], [-4.99, 4.99, 41.25], [-6.85, 6.85, 39.42], [-5.42, 5.42, 39.38], [-1.6, 8.34, 38.54], [-0.23, 6.97, 38.51], [-2.1, 8.84, 36.78], [-7.97, 5.72, 36.75], [-3.55, 3.55, 35.91], [-4.97, 4.97, 35.87], [-6.85, 6.85, 34.06], [-5.42, 5.42, 34.02], [-1.6, 8.34, 33.17], [-0.23, 6.97, 33.14], [-2.1, 8.84, 31.41], [-7.97, 5.72, 31.39], [-3.55, 3.55, 30.54], [-4.97, 4.97, 30.5], [-6.86, 6.86, 28.68], [-5.43, 5.42, 28.62], [-1.61, 8.32, 27.84], [-0.23, 6.97, 27.77], [-2.15, 8.81, 26.02], [-8.01, 5.72, 25.99], [-3.64, 3.64, 25.17], [-4.93, 4.93, 25.52], [-2.98, 2.97, 44.5], [-1.69, 1.69, 44.68], [2.13, 4.62, 43.98], [-9.98, 12.23, 43.9], [1.64, 5.1, 42.14], [0.28, 6.46, 42.07], [-8.8, 13.3, 41.28], [-1.24, 1.24, 41.25], [-3.1, 3.1, 39.42], [-1.67, 1.68, 39.38], [2.15, 4.6, 38.54], [-9.97, 12.21, 38.51], [1.65, 5.09, 36.78], [0.28, 6.47, 36.75], [-8.79, 13.29, 35.91], [-1.23, 1.22, 35.87], [-3.1, 3.1, 34.06], [-1.67, 1.68, 34.02], [2.15, 4.6, 33.17], [-9.97, 12.21, 33.14], [1.65, 5.09, 31.41], [0.28, 6.47, 31.39], [-8.79, 13.29, 30.54], [-1.23, 1.22, 30.5], [-3.12, 3.11, 28.69], [-1.69, 1.69, 28.65], [2.17, 4.6, 27.84], [-9.95, 12.24, 27.81], [1.64, 5.11, 26.02], [0.26, 6.5, 25.97], [-8.85, 13.34, 25.11], [-1.2, 1.2, 25.21], [-8.22, 12.72, 44.5], [-6.94, 11.44, 44.68], [-7.62, 9.86, 43.98], [-6.24, 8.48, 43.9], [-8.1, 10.35, 42.14], [-9.46, 11.71, 42.07], [-5.06, 9.55, 41.28], [-6.49, 10.98, 41.25], [-8.35, 12.84, 39.42], [-6.92, 11.42, 39.38], [-7.59, 9.84, 38.54], [-6.22, 8.46, 38.51], [-8.1, 10.34, 36.78], [-9.47, 11.72, 36.75], [-5.05, 9.54, 35.91], [-6.47, 10.97, 35.87], [-8.35, 12.84, 34.06], [-6.92, 11.42, 34.02], [-7.59, 9.84, 33.17], [-6.22, 8.46, 33.14], [-8.1, 10.34, 31.41], [-9.47, 11.72, 31.39], [-5.05, 9.54, 30.54], [-6.47, 10.97, 30.5], [-8.35, 12.85, 28.72], [-6.93, 11.43, 28.67], [-7.57, 9.85, 27.86], [-6.2, 8.49, 27.8], [-8.07, 10.4, 26.04], [-9.46, 11.77, 26.0], [-5.03, 9.53, 25.13], [-6.38, 10.88, 25.2], [-4.48, 8.97, 44.5], [-3.19, 7.69, 44.68], [-3.87, 6.12, 43.98], [-2.49, 4.74, 43.9], [-4.35, 6.6, 42.14], [-5.72, 7.96, 42.07], [-1.31, 5.8, 41.28], [-2.74, 7.24, 41.25], [-4.6, 9.09, 39.42], [-3.17, 7.67, 39.38], [-3.85, 6.1, 38.54], [-2.47, 4.72, 38.51], [-4.35, 6.59, 36.78], [-5.72, 7.97, 36.75], [-1.3, 5.8, 35.91], [-2.72, 7.22, 35.87], [-4.6, 9.09, 34.06], [-3.17, 7.67, 34.02], [-3.85, 6.1, 33.17], [-2.47, 4.72, 33.14], [-4.35, 6.59, 31.41], [-5.72, 7.97, 31.39], [-1.3, 5.8, 30.54], [-2.72, 7.22, 30.5], [-4.6, 9.1, 28.71], [-3.18, 7.67, 28.66], [-3.83, 6.11, 27.84], [-2.48, 4.72, 27.77], [-4.31, 6.64, 26.02], [-5.72, 8.01, 26.0], [-1.22, 5.71, 25.16], [-2.57, 7.07, 25.17], [-0.73, 5.22, 44.5], [0.55, 3.94, 44.68], [-0.12, 2.37, 43.98], [-12.23, 9.98, 43.9], [-0.6, 2.85, 42.14], [-1.97, 4.22, 42.07], [-11.05, 11.05, 41.28], [1.01, 3.49, 41.25], [-0.85, 5.35, 39.42], [0.57, 3.92, 39.38], [-0.1, 2.35, 38.54], [-12.22, 9.96, 38.51], [-0.6, 2.84, 36.78], [-1.97, 4.22, 36.75], [-11.04, 11.04, 35.91], [1.02, 3.47, 35.87], [-0.85, 5.35, 34.06], [0.57, 3.92, 34.02], [-0.1, 2.35, 33.17], [-12.22, 9.96, 33.14], [-0.6, 2.84, 31.41], [-1.97, 4.22, 31.39], [-11.04, 11.04, 30.54], [1.02, 3.47, 30.5], [-0.86, 5.35, 28.68], [0.57, 3.92, 28.63], [-0.11, 2.33, 27.84], [-12.25, 9.95, 27.8], [-0.62, 2.85, 26.02], [-2.0, 4.23, 25.97], [-11.03, 11.03, 25.44], [1.18, 3.32, 25.46]], "relaxed_positions_A": [[-6.74, 11.24, 6.69], [-8.99, 8.99, 6.52], [-8.99, 9.0, 9.73], [-6.74, 11.24, 9.78], [-6.75, 11.24, 12.93], [-8.99, 8.99, 12.93], [-8.99, 8.99, 16.11], [-6.75, 11.24, 16.11], [-6.74, 11.23, 19.22], [-9.0, 9.0, 19.25], [-9.01, 9.01, 22.24], [-6.78, 11.28, 22.51], [-2.24, 6.74, 6.69], [-4.49, 4.5, 6.52], [-4.49, 4.5, 9.73], [-2.25, 6.75, 9.78], [-2.25, 6.75, 12.93], [-4.5, 4.5, 12.93], [-4.5, 4.5, 16.11], [-2.25, 6.75, 16.11], [-2.3, 6.8, 19.23], [-4.43, 4.43, 19.3], [-4.35, 4.35, 22.44], [-2.46, 6.96, 22.42], [-6.74, 6.74, 6.69], [-4.49, 8.99, 6.52], [-4.49, 9.0, 9.73], [-6.74, 6.75, 9.78], [-6.75, 6.75, 12.93], [-4.5, 8.99, 12.93], [-4.5, 8.99, 16.11], [-6.75, 6.75, 16.11], [-6.7, 6.7, 19.29], [-4.53, 9.03, 19.29], [-4.62, 9.12, 22.75], [-6.63, 6.63, 22.37], [-11.24, 11.24, 6.69], [-13.49, 8.99, 6.52], [-13.48, 9.0, 9.73], [-11.24, 11.24, 9.78], [2.25, 2.25, 12.93], [0.0, 0.0, 12.93], [0.0, 0.0, 16.11], [2.25, 2.25, 16.11], [2.17, 2.33, 19.27], [-8.96, 13.46, 19.29], [-8.93, 13.42, 22.64], [2.11, 2.39, 22.32], [-2.24, 2.25, 6.69], [0.0, 4.5, 6.52], [0.01, 4.5, 9.73], [-2.25, 2.25, 9.78], [-2.25, 2.25, 12.93], [0.0, 4.5, 12.93], [0.0, 4.5, 16.11], [-2.25, 2.25, 16.11], [-2.18, 2.18, 19.32], [-0.08, 4.58, 19.4], [-0.29, 4.79, 22.83], [-2.12, 2.12, 22.61], [-10.46, 10.46, 44.51], [-9.17, 9.17, 44.69], [-9.85, 7.6, 43.99], [-8.47, 6.22, 43.91], [-10.33, 8.08, 42.15], [-11.7, 9.45, 42.08], [-7.29, 7.29, 41.29], [-8.72, 8.72, 41.26], [-10.58, 10.58, 39.44], [-9.16, 9.16, 39.4], [-9.83, 7.58, 38.55], [-8.46, 6.2, 38.52], [-10.33, 8.07, 36.8], [-11.7, 9.45, 36.77], [-7.28, 7.28, 35.92], [-8.71, 8.7, 35.88], [-10.58, 10.58, 34.07], [-9.16, 9.16, 34.03], [-9.83, 7.58, 33.19], [-8.46, 6.2, 33.16], [-10.33, 8.07, 31.43], [-11.7, 9.45, 31.4], [-7.28, 7.28, 30.56], [-8.71, 8.7, 30.52], [-10.6, 10.6, 28.67], [-9.16, 9.15, 28.65], [-9.85, 7.56, 27.86], [-8.48, 6.19, 27.82], [-10.4, 8.06, 26.06], [-11.77, 9.46, 26.0], [-7.37, 7.37, 25.42], [-8.65, 8.64, 25.58], [-6.71, 6.71, 44.51], [-5.43, 5.43, 44.69], [-1.61, 8.35, 43.99], [-0.23, 6.97, 43.91], [-2.09, 8.83, 42.15], [-7.95, 5.7, 42.08], [-3.54, 3.54, 41.29], [-4.98, 4.97, 41.26], [-6.83, 6.83, 39.44], [-5.41, 5.41, 39.4], [-1.58, 8.33, 38.55], [-0.21, 6.95, 38.52], [-2.09, 8.82, 36.8], [-7.95, 5.71, 36.77], [-3.53, 3.53, 35.92], [-4.96, 4.96, 35.88], [-6.83, 6.83, 34.07], [-5.41, 5.41, 34.03], [-1.58, 8.33, 33.19], [-0.21, 6.95, 33.16], [-2.09, 8.82, 31.43], [-7.95, 5.71, 31.4], [-3.53, 3.53, 30.56], [-4.96, 4.96, 30.52], [-6.85, 6.85, 28.69], [-5.41, 5.41, 28.64], [-1.6, 8.31, 27.85], [-0.22, 6.96, 27.79], [-2.15, 8.81, 26.04], [-8.01, 5.72, 26.0], [-3.64, 3.64, 25.22], [-4.93, 4.93, 25.5], [-2.96, 2.96, 44.51], [-1.68, 1.68, 44.69], [2.14, 4.6, 43.99], [-9.97, 12.22, 43.91], [1.66, 5.09, 42.15], [0.29, 6.45, 42.08], [-8.79, 13.28, 41.29], [-1.23, 1.23, 41.26], [-3.09, 3.08, 39.44], [-1.66, 1.66, 39.4], [2.16, 4.58, 38.55], [-9.96, 12.2, 38.52], [1.66, 5.08, 36.8], [0.29, 6.46, 36.77], [-8.78, 13.28, 35.92], [-1.21, 1.21, 35.88], [-3.09, 3.08, 34.07], [-1.66, 1.66, 34.03], [2.16, 4.58, 33.19], [-9.96, 12.2, 33.16], [1.66, 5.08, 31.43], [0.29, 6.46, 31.4], [-8.78, 13.28, 30.56], [-1.21, 1.21, 30.52], [-3.1, 3.1, 28.69], [-1.68, 1.68, 28.66], [2.17, 4.59, 27.84], [-9.94, 12.24, 27.82], [1.64, 5.1, 26.03], [0.26, 6.49, 25.97], [-8.84, 13.34, 25.12], [-1.2, 1.2, 25.22], [-8.21, 12.7, 44.51], [-6.93, 11.42, 44.69], [-7.6, 9.85, 43.99], [-6.22, 8.47, 43.91], [-8.09, 10.33, 42.15], [-9.45, 11.7, 42.08], [-5.04, 9.54, 41.29], [-6.47, 10.97, 41.26], [-8.33, 12.83, 39.44], [-6.91, 11.4, 39.4], [-7.58, 9.83, 38.55], [-6.21, 8.45, 38.52], [-8.08, 10.32, 36.8], [-9.45, 11.7, 36.77], [-5.03, 9.53, 35.92], [-6.46, 10.95, 35.88], [-8.33, 12.83, 34.07], [-6.91, 11.4, 34.03], [-7.58, 9.83, 33.19], [-6.21, 8.45, 33.16], [-8.08, 10.32, 31.43], [-9.45, 11.7, 31.4], [-5.03, 9.53, 30.56], [-6.46, 10.95, 30.52], [-8.34, 12.84, 28.72], [-6.92, 11.41, 28.69], [-7.56, 9.84, 27.86], [-6.19, 8.48, 27.82], [-8.06, 10.39, 26.06], [-9.46, 11.77, 26.0], [-5.03, 9.52, 25.14], [-6.38, 10.87, 25.2], [-4.46, 8.96, 44.51], [-3.18, 7.68, 44.69], [-3.85, 6.1, 43.99], [-2.48, 4.72, 43.91], [-4.34, 6.58, 42.15], [-5.7, 7.95, 42.08], [-1.29, 5.79, 41.29], [-2.73, 7.22, 41.26], [-4.58, 9.08, 39.44], [-3.16, 7.66, 39.4], [-3.83, 6.08, 38.55], [-2.46, 4.7, 38.52], [-4.34, 6.58, 36.8], [-5.71, 7.95, 36.77], [-1.28, 5.78, 35.92], [-2.71, 7.21, 35.88], [-4.58, 9.08, 34.07], [-3.16, 7.66, 34.03], [-3.83, 6.08, 33.19], [-2.46, 4.7, 33.16], [-4.34, 6.58, 31.43], [-5.71, 7.95, 31.4], [-1.28, 5.78, 30.56], [-2.71, 7.21, 30.52], [-4.59, 9.08, 28.72], [-3.16, 7.66, 28.68], [-3.82, 6.1, 27.85], [-2.47, 4.72, 27.79], [-4.31, 6.64, 26.04], [-5.72, 8.01, 26.0], [-1.22, 5.71, 25.18], [-2.58, 7.07, 25.18], [-0.71, 5.21, 44.51], [0.57, 3.93, 44.69], [-0.11, 2.36, 43.99], [-12.22, 9.97, 43.91], [-0.59, 2.84, 42.15], [-1.95, 4.2, 42.08], [-11.04, 11.03, 41.29], [1.02, 3.47, 41.26], [-0.84, 5.33, 39.44], [0.59, 3.91, 39.4], [-0.09, 2.33, 38.55], [-12.2, 9.95, 38.52], [-0.59, 2.83, 36.8], [-1.96, 4.21, 36.77], [-11.03, 11.03, 35.92], [1.04, 3.46, 35.88], [-0.84, 5.33, 34.07], [0.59, 3.91, 34.03], [-0.09, 2.33, 33.19], [-12.2, 9.95, 33.16], [-0.59, 2.83, 31.43], [-1.96, 4.21, 31.4], [-11.03, 11.03, 30.56], [1.04, 3.46, 30.52], [-0.84, 5.34, 28.69], [0.59, 3.91, 28.65], [-0.1, 2.32, 27.84], [-12.24, 9.94, 27.82], [-0.61, 2.85, 26.03], [-1.99, 4.23, 25.97], [-11.02, 11.01, 25.46], [1.19, 3.31, 25.43]], "largest_force_eV_per_A": 0.061}, "run_times": ["structure search with the learned potential PET-MAD and D3 (252 atoms): 631 s on 16 vCPUs (AMD EPYC).", "r²SCAN+rVV10 potentials and edges of a bulk crystal in our DFT code, 2 runs (2 to 8 atoms): 4 to 5 s each on 16 vCPUs (AMD EPYC).", "HSE06 band edges of a bulk crystal in our DFT code, 2 runs (2 to 8 atoms): 4 to 7 s each on 16 vCPUs (AMD EPYC).", "r²SCAN+rVV10 relaxation of a slab in our DFT code, 3 runs (60 to 252 atoms): 102 to 970 s each on 16 vCPUs (AMD EPYC, Intel Xeon).", "r²SCAN+rVV10 single point of a slab in our DFT code, 3 runs (60 to 252 atoms): 155 to 393 s each on 16 vCPUs (Intel Xeon)."]}